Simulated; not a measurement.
{"material": "amorphous Si₆₅Al₃₀Sr₅ oxide", "family": "silicate, aluminate and oxynitride glasses", "design": {"Al": 30, "Mg": 0, "Sr": 5, "La": 0, "Y": 0, "Sc": 0, "Ta": 0, "Ti": 0, "nitrogen": 0}, "nominal_atomic_percent": {"Si": 23.21, "Al": 10.71, "Sr": 1.79, "O": 64.29}, "method": "One small cell of this glass, which a learned potential quenched from the melt. r²SCAN in the DFT code relaxed the atoms without spin, in a cell whose volume the potential had set, and HSE06 was run on the result. A gap lies between a cell's highest filled and lowest empty levels at Γ, so tail and defect states count. The formation energy is from the elements' crystals and O₂ and N₂ molecules, with no correction. The quench is many orders of magnitude faster than any real melt's, and the glass has no hydrogen or pores, so a deposited film may be denser or lighter. This composition may crystallise or unmix when it is really melted.", "check_against_measurements": "None of these values has been checked against measurements.", "atoms_in_the_cell": {"Al": 10, "O": 52, "Si": 18, "Sr": 1}, "shows_crystalline_order": false, "formation_energy_ev_per_atom": -2.998, "r2scan_gap_ev": 4.657, "hse06_gap_ev": 5.766, "relaxation": {"converged": true, "steps": 8, "energy_change_ev": -0.1, "largest_force_left_ev_per_angstrom": 0.048}, "structure_from_the_learned_potential": {"cubic_cell_side_angstrom": 10.474, "positions_angstrom": {"Al": [[3.184, 7.024, 0.245], [1.871, 2.105, 3.014], [0.499, 0.625, 8.383], [4.199, 3.373, 2.803], [6.415, 1.683, 6.051], [1.827, 7.435, 6.182], [6.295, 5.814, 9.681], [1.798, 0.07, 5.011], [8.016, 7.085, 5.298], [10.029, 8.594, 4.302]], "O": [[0.697, 6.768, 7.372], [9.436, 5.815, 1.584], [3.64, 3.337, 7.594], [2.658, 0.281, 6.439], [0.644, 1.822, 1.88], [4.12, 0.619, 0.395], [9.405, 3.37, 0.641], [8.69, 0.981, 1.476], [3.079, 8.244, 7.021], [2.775, 3.613, 3.819], [9.346, 3.091, 5.997], [4.885, 9.581, 3.463], [1.761, 6.656, 9.879], [5.81, 7.318, 2.308], [9.837, 5.573, 9.46], [4.999, 1.016, 5.318], [1.041, 2.218, 7.439], [1.201, 4.038, 5.728], [8.174, 9.323, 8.259], [9.404, 6.907, 4.034], [7.046, 7.327, 9.416], [6.109, 2.38, 7.605], [7.262, 9.52, 2.633], [9.83, 9.45, 2.833], [1.714, 9.926, 8.672], [10.019, 0.202, 6.989], [5.127, 1.884, 2.929], [3.839, 8.566, 10.453], [10.243, 1.216, 9.814], [8.927, 8.602, 5.778], [1.15, 8.843, 5.001], [2.868, 0.707, 3.652], [6.976, 3.022, 4.967], [0.846, 1.632, 4.727], [4.833, 6.034, 0.212], [8.751, 4.357, 3.676], [5.248, 4.704, 2.527], [8.604, 9.015, 0.405], [2.363, 2.245, 9.59], [3.247, 6.507, 1.959], [7.548, 0.376, 6.129], [0.768, 5.103, 3.346], [1.466, 4.513, 8.521], [4.866, 2.956, 9.946], [6.256, 9.764, 10.106], [6.624, 7.825, 4.644], [2.442, 6.208, 5.083], [7.981, 5.461, 5.882], [4.335, 10.146, 8.396], [3.119, 2.733, 1.556], [7.452, 4.872, 0.155], [5.683, 4.893, 8.366]], "Si": [[7.514, 8.825, 9.657], [2.198, 3.151, 8.255], [8.613, 9.912, 6.823], [0.82, 5.977, 8.78], [0.411, 2.664, 5.943], [4.64, 9.838, 9.958], [9.062, 4.94, 0.242], [4.555, 0.644, 3.851], [8.627, 9.824, 1.82], [1.874, 4.846, 4.511], [4.81, 6.14, 1.882], [2.952, 9.717, 7.638], [6.14, 8.558, 3.31], [5.14, 3.397, 8.337], [9.973, 1.82, 0.776], [9.73, 5.562, 3.128], [8.208, 4.003, 5.239], [3.63, 2.114, 0.125]], "Sr": [[7.217, 3.01, 2.122]]}}, "structure_relaxed_by_dft": {"cubic_cell_side_angstrom": 10.474, "positions_angstrom": {"Al": [[3.165, 7.042, 0.24], [1.88, 2.09, 3.001], [0.518, 0.612, 8.412], [4.186, 3.395, 2.757], [6.413, 1.664, 6.072], [1.858, 7.423, 6.21], [6.293, 5.824, 9.657], [1.814, 0.052, 5.021], [7.996, 7.084, 5.318], [10.028, 8.586, 4.314]], "O": [[0.69, 6.751, 7.355], [9.426, 5.803, 1.587], [3.637, 3.336, 7.588], [2.693, 0.261, 6.43], [0.626, 1.835, 1.893], [4.101, 0.612, 0.393], [9.398, 3.37, 0.647], [8.687, 0.991, 1.503], [3.084, 8.229, 7.078], [2.767, 3.619, 3.802], [9.328, 3.066, 6.007], [4.89, 9.587, 3.428], [1.743, 6.68, 9.865], [5.828, 7.332, 2.277], [9.823, 5.579, 9.455], [5.024, 1.004, 5.288], [1.043, 2.207, 7.431], [1.181, 4.031, 5.713], [8.165, 9.354, 8.274], [9.387, 6.907, 4.032], [7.064, 7.337, 9.429], [6.098, 2.358, 7.621], [7.274, 9.53, 2.646], [9.836, 9.458, 2.847], [1.757, 9.951, 8.697], [10.051, 0.171, 7.005], [5.122, 1.907, 2.905], [3.877, 8.556, 10.449], [10.205, 1.196, 9.825], [8.924, 8.595, 5.789], [1.149, 8.831, 5.013], [2.876, 0.7, 3.645], [6.973, 3.015, 4.984], [0.848, 1.609, 4.734], [4.831, 6.039, 0.194], [8.748, 4.358, 3.697], [5.247, 4.715, 2.495], [8.618, 9.03, 0.414], [2.337, 2.23, 9.573], [3.252, 6.528, 1.958], [7.583, 0.385, 6.113], [0.764, 5.115, 3.344], [1.464, 4.515, 8.526], [4.819, 2.968, 9.929], [6.266, 9.778, 10.136], [6.617, 7.831, 4.641], [2.45, 6.2, 5.084], [7.97, 5.458, 5.908], [4.366, 10.154, 8.394], [3.095, 2.729, 1.539], [7.447, 4.874, 0.153], [5.706, 4.885, 8.341]], "Si": [[7.515, 8.839, 9.671], [2.189, 3.154, 8.245], [8.622, 9.92, 6.837], [0.809, 5.983, 8.772], [0.4, 2.645, 5.944], [4.653, 9.838, 9.957], [9.056, 4.941, 0.238], [4.569, 0.649, 3.828], [8.631, 9.826, 1.827], [1.867, 4.853, 4.51], [4.812, 6.16, 1.848], [2.977, 9.724, 7.659], [6.144, 8.56, 3.294], [5.131, 3.398, 8.326], [9.958, 1.824, 0.778], [9.718, 5.558, 3.133], [8.2, 4.003, 5.261], [3.606, 2.099, 0.103]], "Sr": [[7.221, 3.009, 2.132]]}}, "run_times": ["a learned potential's quench at 7 K/ps in LAMMPS, 4 melts to a run, 4 runs (398 to 403 atoms): 4,195 to 5,636 s each on 4 vCPUs (AMD EPYC).", "a learned potential's quench of 6 small cells in LAMMPS (78 atoms): 457 s on 4 vCPUs (AMD EPYC).", "r²SCAN relaxation, 6 runs (78 to 81 atoms): 29 to 48 s each on 16 vCPUs (AMD EPYC, Intel Xeon).", "r²SCAN single point, 6 runs (78 to 81 atoms): 6 to 12 s each on 16 vCPUs (AMD EPYC).", "HSE06 single point, 6 runs (78 to 81 atoms): 12 to 30 s each on 16 vCPUs (AMD EPYC, Intel Xeon)."]}